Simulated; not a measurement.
{"property": "nucleation of a metal on a surface: a small cluster, flat against heaped", "metal": "Zn", "atoms": 5, "substrate": "monolayer 1T-PtSe₂", "series": ["Zn clusters on monolayer 1T-PtSe₂, by the number of atoms", "Clusters of 5 atoms on monolayer 1T-PtSe₂, by the metal", "Clusters of 5 Zn atoms, by the substrate"], "slab": "It's one free-standing layer. Its cell has 48 atoms.", "method": "Plane-wave PAW DFT, with a dipole correction, a 2×2 k-mesh and 0.03 eV of Gaussian smearing, from which the energies are extrapolated to none. r²SCAN+rVV10 (cutoff 570 eV) chose the structures. PBEsol (420 eV) and rev-vdW-DF2 (420 eV) relaxed those again wherever they give a value, with no wider search. Each of these has its own lattice constant. In the DFT code each final energy had a search for lower electronic states with collinear spins, which doesn't try every magnetic order. There is no spin–orbit, zero-point or thermal term, and no vibrations were calculated. The free atom is in each method's lowest state, which needn't be the real atom's.", "search": "The learned potentials PET-MAD-S v1.6.0 and PET-OMat-S v1.0.0 (with D3) and a third one relaxed 470 random, grown and altered starts, and any that split or came within 4.3 Å of its periodic image was dropped. r²SCAN+rVV10 at 450 eV on a 1×1 k-mesh shifted off Γ began to relax 20 of their low structures, and went on with 8, of which 3 had the full settings. A potential also chose some of the relaxations' steps, but every structure here ends on DFT's own forces (at most 0.06 eV/Å, or 0.08 in the other relaxed methods).", "definitions": "A cluster is heaped if an atom sits on top of others, or stands over 1.2 Å above one and clearly further from the slab, so an upright one counts. Any other is called flat, and can be tilted, puckered or even three-dimensional. Either may be a saddle. One under which a bond of the slab has parted counts apart, as reacted. Reactions, alloying and defects weren't searched for. But for their difference, the energies are of the lower of flat and heaped, and a positive binding is a gain.", "known_errors": "This method missed our own marks against measurements. In r²SCAN+rVV10, dimers' binding on metals had a median error of 47% (0.09 eV; always guessing the measured median gives 34%), too strong in 6 of 14, with the right sign in 10 of 11 changes over 0.1 eV. Lone atoms' binding, nearly all on metals, had a median error of 26% (0.53 eV; always guessing the measured median gives 15%), too strong in 21 of 26, with the right sign in 48 of 62 changes over 0.1 eV. Whether the flat cluster of six is the lower gave the observed wetting in 50 of 59 pairs, and wrongly said 'wets' in 9 and 'does not wet' in 0, while guessing that metals alone are wetted gets 50. No nitride, silica or passivated face was among these. A search of twice the effort from another seed, on 25 random pairs of this sort, ended over 0.1 eV lower for 8 of 129 structures and as much higher for 1 (by at most 1.2 eV, or 11% of that one's binding against free atoms). It found 6 forms that the first hadn't, and missed 3. With a denser mesh (and a metal one layer thicker) or a wider sheet, the binding per atom of 12 clusters of four against free atoms moved by at most 0.09 eV (2%). Heaped less flat moved by at most 0.11 eV (10% of its mean size), but for one case whose new search missed the lowest heap, by 2.0 eV.", "doubts": ["Some of these results are doubtful; see the notes after them."], "note": "Its flat form's atoms differ in height by 1.1 Å, so that form isn't a level layer.", "energies_eV": {"heaped less flat, for the whole cluster (positive if flat is lower)": {"r²SCAN+rVV10": 0.17, "PBEsol": 0.17, "rev-vdW-DF2": 0.27}, "binding per atom, against lone adatoms": {"r²SCAN+rVV10": 0.36, "PBEsol": 0.32, "rev-vdW-DF2": 0.23}, "binding of the last atom, against a lone adatom": {"r²SCAN+rVV10": 0.61, "PBEsol": 0.59, "rev-vdW-DF2": 0.44}, "energy per atom over the bulk metal": {"r²SCAN+rVV10": 0.99, "PBEsol": 0.89, "rev-vdW-DF2": 0.69}, "binding per atom, against free atoms": {"r²SCAN+rVV10": 0.7, "PBEsol": 0.69, "rev-vdW-DF2": 0.42}, "binding against two clusters, of 3 and 2 atoms": {"r²SCAN+rVV10": 0.85, "PBEsol": 0.86, "rev-vdW-DF2": 0.62}}, "agreement_on_the_sign": {"heaped less flat, for the whole cluster (positive if flat is lower)": "all 3 methods agree", "binding per atom, against lone adatoms": "all 3 methods agree"}, "structures_in_r²SCAN+rVV10": {"surface_cell_ang": [[14.74, 0.0], [7.37, 12.76]], "flat": {"shape": "three-dimensional", "raised_atoms": 0, "distances_between_neighbours_ang": [2.49, 2.49, 2.57, 2.57, 2.61, 2.69, 2.71], "each_atom's_nearest_in_the_slab_ang": ["Se 3.02", "Se 2.62, Se 2.84", "Se 2.59, Se 2.72", "Se 2.59, Se 2.71", "Se 2.61, Se 2.83"], "heights_over_the_clean_slab's_highest_atom_but_H_ang": [2.91, 1.97, 1.78, 1.77, 1.96], "largest_move_of_a_slab_atom_but_H_ang": 0.12, "bader_charge_e": 1.22, "atoms'_Hirshfeld_moments_muB": [0.0, 0.0, 0.0, 0.0, 0.0], "moment_of_the_cell_muB": 0.0, "highest_filled_and_lowest_empty_level_on_the_mesh_from_the_vacuum_eV": [-4.22, -4.11], "binding_within_the_cluster_lifted_off_and_frozen_eV": 0.92, "binding_of_that_frozen_cluster_to_the_slab_eV": 2.58, "distance_to_its_periodic_image_ang": 10.4, "atoms_from_its_middle_ang": ["Zn 0.00 -0.58 0.83", "Zn 1.30 1.43 -0.10", "Zn 2.15 -1.13 -0.29", "Zn -2.14 -1.14 -0.31", "Zn -1.31 1.42 -0.12"], "nearest_slab_atoms_ang": ["Se -3.74 -0.05 -2.02", "Se 3.74 -0.05 -2.03", "Se -1.83 3.15 -2.00", "Se 1.83 3.15 -2.01", "Se -1.88 -3.20 -2.04", "Se 1.88 -3.20 -2.05", "Se 0.01 -0.06 -2.15", "Pt -1.89 -1.10 -3.43", "Pt 1.89 -1.10 -3.44"]}, "heaped": {"shape": "three-dimensional", "raised_atoms": 1, "distances_between_neighbours_ang": [2.5, 2.5, 2.58, 2.58, 2.73, 2.78, 2.78], "each_atom's_nearest_in_the_slab_ang": ["Se 2.65, Se 2.68, Se 2.77", "Se 3.16", "Se 2.65, Se 2.68, Se 2.77", "Se 2.65, Se 3.01", "Se 2.65, Se 3.01"], "heights_over_the_clean_slab's_highest_atom_but_H_ang": [1.72, 3.15, 1.72, 2.13, 2.13], "largest_move_of_a_slab_atom_but_H_ang": 0.15, "bader_charge_e": 1.22, "atoms'_Hirshfeld_moments_muB": [0.0, 0.0, 0.0, 0.0, 0.0], "moment_of_the_cell_muB": 0.0, "highest_filled_and_lowest_empty_level_on_the_mesh_from_the_vacuum_eV": [-4.18, -4.03], "binding_within_the_cluster_lifted_off_and_frozen_eV": 1.05, "binding_of_that_frozen_cluster_to_the_slab_eV": 2.28, "distance_to_its_periodic_image_ang": 10.9, "atoms_from_its_middle_ang": ["Zn -2.02 1.03 -0.45", "Zn -0.40 -0.23 0.98", "Zn -0.12 -2.27 -0.45", "Zn 0.59 1.92 -0.04", "Zn 1.95 -0.45 -0.04"], "nearest_slab_atoms_ang": ["Se 3.56 -0.12 -2.11", "Se 1.68 3.15 -2.11", "Se -2.02 3.12 -2.09", "Se 1.69 -3.30 -2.09", "Se -1.98 -3.28 -2.08", "Se -3.84 -0.08 -2.08", "Se -0.15 -0.09 -2.16"]}}, "lone_adatom": {"binding_against_the_free_atom_eV": {"r²SCAN+rVV10": 0.34, "PBEsol": 0.37, "rev-vdW-DF2": 0.19}, "in_r²SCAN+rVV10": {"each_atom's_nearest_in_the_slab_ang": ["Se 2.70, Se 2.70, Se 2.70"], "heights_over_the_clean_slab's_highest_atom_but_H_ang": [1.68], "largest_move_of_a_slab_atom_but_H_ang": 0.09, "bader_charge_e": 0.36, "atoms'_Hirshfeld_moments_muB": [0.0], "moment_of_the_cell_muB": 0.0, "highest_filled_and_lowest_empty_level_on_the_mesh_from_the_vacuum_eV": [-5.06, -4.25]}}, "free_atom's_unpaired_electrons": {"r²SCAN+rVV10": 0.0, "PBEsol": 0.0, "rev-vdW-DF2": 0.0, "HSE06+D3(BJ)": 0.0}, "bulk_metal_cohesive_energy_eV": {"r²SCAN+rVV10": 1.69, "PBEsol": 1.58, "rev-vdW-DF2": 1.1}, "clean_slab_in_r²SCAN+rVV10": {"band_edges_from_the_vacuum_on_a_3x3_mesh_through_Gamma_eV": [-5.95, -4.36]}, "other_runs": "Those of the lone adatom, the clean slab and the other references are in this pair's record of two atoms, and each smaller cluster's in its own.", "notes_on_the_results": {"doubts": ["The program questioned the state or energy of the heaped cluster of 4 in HSE06+D3(BJ) (gap_may_close)."]}, "run_times": ["relaxations with a learned potential, and not DFT, 5 runs (53 atoms): 1 to 13 s each on one shared H100.", "search for a cluster's structures on the learned potential PET-MAD-S v1.6.0 (53 atoms): 209 s on 8 vCPUs (Intel Xeon).", "search for a cluster's structures on the learned potential PET-OMat-S v1.0.0 (53 atoms): 211 s on 8 vCPUs (AMD EPYC).", "r²SCAN+rVV10 points of a first look at a cluster, in the DFT code, 9 runs (53 atoms): 11 to 14 s each on one H100.", "r²SCAN+rVV10 points of a first look at a cluster (first steps chosen on PET-MAD-S v1.6.0, corrected to them), in the DFT code, 5 runs (53 atoms): 19 to 23 s each on one H100.", "r²SCAN+rVV10 points of a first look at a cluster (first steps chosen on PET-OMat-S v1.0.0, corrected to them), in the DFT code, 6 runs (53 atoms): 17 to 20 s each on one H100.", "r²SCAN+rVV10 points that relax a cluster (first steps chosen on PET-OMat-S v1.0.0, corrected to them), in the DFT code, 5 runs (53 atoms): 14 to 19 s each on one H100.", "r²SCAN+rVV10 points that relax a cluster, in the DFT code, 3 runs (53 atoms): 14 to 19 s each on one H100.", "r²SCAN+rVV10 points that relax a cluster, with the search for lower states (first steps chosen on PET-OMat-S v1.0.0, corrected to them), in the DFT code, 3 runs (53 atoms): 38 to 39 s each on one H100.", "PBEsol points that relax a cluster, with the search for lower states (first steps chosen on PET-OMat-S v1.0.0, corrected to them), in the DFT code, 2 runs (53 atoms): 21 s each on one H100.", "rev-vdW-DF2 points that relax a cluster, with the search for lower states (first steps chosen on PET-OMat-S v1.0.0, corrected to them), in the DFT code, 2 runs (53 atoms): 26 to 43 s each on one H100.", "r²SCAN+rVV10 single points of a cluster lifted off its slab, with the search for lower states, in the DFT code, 2 runs (5 atoms): 10 s each on one H100."]}